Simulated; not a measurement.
{"material": "amorphous Si₅₁Ta₃₂Al₁₇ oxide", "family": "silicate, aluminate and oxynitride glasses", "design": {"Al": 17, "Mg": 0, "Sr": 0, "La": 0, "Y": 0, "Sc": 0, "Ta": 32, "Ti": 0, "nitrogen": 0}, "nominal_atomic_percent": {"Si": 16.59, "Ta": 10.41, "Al": 5.53, "O": 67.48}, "method": "One small cell of this glass, which a learned potential quenched from the melt. r²SCAN in the DFT code relaxed the atoms without spin, in a cell whose volume the potential had set, and HSE06 was run on the result. A gap lies between a cell's highest filled and lowest empty levels at Γ, so tail and defect states count. The formation energy is from the elements' crystals and O₂ and N₂ molecules, with no correction. The quench is many orders of magnitude faster than any real melt's, and the glass has no hydrogen or pores, so a deposited film may be denser or lighter. This composition may crystallise or unmix when it is really melted.", "check_against_measurements": "None of these values has been checked against measurements.", "atoms_in_the_cell": {"Al": 4, "O": 52, "Si": 13, "Ta": 8}, "shows_crystalline_order": false, "formation_energy_ev_per_atom": -2.94, "r2scan_gap_ev": 3.462, "hse06_gap_ev": 4.558, "relaxation": {"converged": true, "steps": 8, "energy_change_ev": -0.226, "largest_force_left_ev_per_angstrom": 0.042}, "structure_from_the_learned_potential": {"cubic_cell_side_angstrom": 10.634, "positions_angstrom": {"Al": [[3.796, 5.617, 0.056], [5.813, 6.735, 5.717], [9.956, 0.479, 0.487], [9.23, 5.764, 10.44]], "O": [[5.039, 9.778, 7.265], [1.3, 8.756, 1.091], [1.662, 3.668, 0.865], [3.314, 5.391, 3.789], [4.628, 2.774, 3.448], [7.636, 6.434, 0.279], [3.94, 8.738, 1.238], [10.072, 6.838, 4.696], [3.076, 2.098, 9.658], [5.566, 6.298, 7.371], [10.562, 5.747, 7.039], [0.043, 2.818, 2.708], [6.231, 4.314, 9.049], [1.889, 6.823, 5.614], [0.704, 1.397, 10.566], [10.064, 0.6, 7.528], [7.109, 0.139, 8.66], [0.069, 8.442, 6.704], [2.114, 10.633, 7.36], [8.298, 0.899, 0.227], [8.645, 6.934, 2.554], [5.949, 10.166, 0.28], [9.498, 3.252, 7.246], [6.227, 5.814, 2.444], [10.23, 9.696, 9.925], [2.991, 1.455, 1.444], [4.965, 10.496, 2.74], [9.72, 4.333, 0.621], [2.61, 6.512, 0.9], [3.89, 0.674, 5.125], [4.398, 4.419, 1.237], [1.532, 8.52, 9.07], [6.491, 8.344, 1.983], [4.604, 2.219, 7.465], [8.632, 5.397, 8.819], [4.408, 7.376, 4.969], [2.45, 7.841, 3.242], [7.361, 7.985, 8.522], [6.075, 5.039, 4.838], [6.889, 8.134, 5.842], [7.593, 2.778, 5.397], [7.848, 0.098, 6.227], [8.624, 4.706, 3.904], [10.371, 7.027, 10.417], [10.051, 1.317, 4.725], [3.578, 4.587, 9.309], [8.036, 5.236, 6.38], [0.241, 5.367, 2.654], [10.219, 0.28, 2.214], [1.777, 1.021, 3.683], [5.888, 1.964, 10.182], [5.107, 6.668, 10.145]], "Si": [[2.599, 7.927, 1.628], [2.061, 2.162, 0.286], [0.214, 1.302, 3.265], [2.996, 6.889, 4.436], [5.352, 9.42, 1.553], [7.57, 4.365, 5.088], [7.211, 6.915, 1.789], [6.877, 0.649, 10.18], [0.267, 4.039, 1.66], [0.336, 6.956, 6.022], [0.541, 8.372, 10.37], [9.578, 5.956, 3.446], [9.245, 4.857, 7.41]], "Ta": [[0.523, 9.762, 7.971], [3.657, 1.155, 3.179], [6.923, 9.37, 7.279], [4.716, 3.107, 9.169], [3.871, 0.554, 6.922], [6.47, 6.243, 8.982], [4.837, 4.632, 3.013], [8.994, 1.617, 6.206]]}}, "structure_relaxed_by_dft": {"cubic_cell_side_angstrom": 10.634, "positions_angstrom": {"Al": [[3.78, 5.626, 0.01], [5.783, 6.733, 5.728], [9.953, 0.516, 0.463], [9.223, 5.756, 10.483]], "O": [[5.023, 9.725, 7.245], [1.32, 8.803, 1.09], [1.627, 3.726, 0.844], [3.326, 5.409, 3.726], [4.606, 2.758, 3.454], [7.612, 6.429, 0.265], [3.956, 8.736, 1.162], [10.013, 6.878, 4.717], [3.105, 2.128, 9.704], [5.542, 6.348, 7.396], [10.571, 5.75, 7.032], [0.1, 2.799, 2.71], [6.226, 4.316, 8.98], [1.864, 6.794, 5.55], [0.708, 1.429, 10.567], [10.064, 0.553, 7.545], [7.04, 0.138, 8.65], [0.109, 8.444, 6.71], [2.163, 10.622, 7.423], [8.31, 0.959, 0.181], [8.64, 6.897, 2.532], [6.007, 10.192, 0.321], [9.548, 3.24, 7.229], [6.22, 5.789, 2.447], [10.258, 9.713, 9.911], [2.962, 1.564, 1.495], [4.91, 10.476, 2.721], [9.682, 4.34, 0.705], [2.598, 6.544, 0.838], [3.894, 0.657, 5.129], [4.354, 4.438, 1.247], [1.492, 8.449, 9.072], [6.465, 8.31, 1.993], [4.608, 2.16, 7.446], [8.698, 5.366, 8.849], [4.379, 7.378, 4.979], [2.486, 7.855, 3.2], [7.391, 7.997, 8.475], [6.07, 5.04, 4.876], [6.849, 8.133, 5.824], [7.623, 2.782, 5.442], [7.891, 0.074, 6.2], [8.611, 4.718, 3.962], [10.338, 7.046, 10.502], [10.059, 1.334, 4.731], [3.609, 4.58, 9.281], [8.041, 5.225, 6.443], [0.247, 5.365, 2.729], [10.202, 0.292, 2.197], [1.768, 0.949, 3.691], [5.88, 1.987, 10.187], [5.136, 6.646, 10.133]], "Si": [[2.609, 7.949, 1.583], [2.043, 2.226, 0.278], [0.216, 1.283, 3.26], [2.993, 6.9, 4.396], [5.362, 9.41, 1.54], [7.558, 4.376, 5.149], [7.201, 6.889, 1.782], [6.88, 0.683, 10.164], [0.264, 4.059, 1.706], [0.327, 6.95, 6.013], [0.526, 8.373, 10.391], [9.559, 5.956, 3.473], [9.277, 4.833, 7.432]], "Ta": [[0.573, 9.758, 7.98], [3.628, 1.146, 3.173], [6.938, 9.354, 7.254], [4.733, 3.09, 9.13], [3.9, 0.507, 6.908], [6.488, 6.225, 8.969], [4.828, 4.608, 2.994], [9.004, 1.599, 6.22]]}}, "run_times": ["a learned potential's quench at 7 K/ps in LAMMPS, 4 melts to a run, 4 runs (400 to 403 atoms): 3,708 to 4,207 s each on 4 vCPUs (AMD EPYC).", "a learned potential's quench of 6 small cells in LAMMPS (77 atoms): 247 s on 4 vCPUs (AMD EPYC).", "r²SCAN relaxation, 6 runs (77 to 83 atoms): 45 to 110 s each on 16 vCPUs (Intel Xeon).", "r²SCAN single point, 6 runs (77 to 83 atoms): 6 to 15 s each on 16 vCPUs (Intel Xeon).", "HSE06 single point, 6 runs (77 to 83 atoms): 18 to 31 s each on 16 vCPUs (Intel Xeon)."]}